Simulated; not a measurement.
{"formula": "Cs2NaInAt6", "space_group": "Fm-3m", "property": "Bader charges", "method": {"name": "r²SCAN+rVV10, with Bader's analysis of the density", "program": "our DFT code", "known_error": "In our tests on over 100 crystals, our DFT code's and VASP's mean charges of an element differed by 0.01 e in the median, and by about 0.3 e at most, in perchlorates, where our DFT code's match a calculation with all the electrons."}, "notes": ["A Bader charge is not an oxidation state: in a salt it's usually smaller, and in an alloy it also counts how the atoms share the space.", "Our own script averages the atoms' charges, and gives any maximum of the density on a bond between two like atoms of a non-metal or metalloid to those atoms.", "The values leave out spin–orbit coupling.", "The remaining notes are on the crystal's structure and ground state.", "Nearly all the compounds of At from which the hull is built are copies of like elements' compounds, so a missing competing phase is likelier than usual.", "Spin–orbit coupling, left out unless a result names it, is strong in At. In our r²SCAN tests it raised four astatides' formation energies by 0.2 eV per At atom, lowered KAtF₄'s by as much, and narrowed the astatides' gaps by up to 0.9 eV.", "With spin–orbit coupling a gap in r²SCAN+rVV10 is usually too narrow, so it needn't be nearer the real one than the gap without."], "caution": "The crystal's structure or ground state is in some doubt; see the notes after the results.", "structure": {"cell": {"a": 12.293}, "sites": [["Cs", "8c", 0.25, 0.25, 0.25], ["Na", "4a", 0, 0, 0], ["In", "4b", 0.5, 0.5, 0.5], ["At", "24e", 0.2561, 0, 0]], "relaxed_in": "r²SCAN+rVV10", "starting_structure": "a guess, made by putting other elements into another crystal's structure, with its cell estimated from like compounds, by learned potentials and a fit to DFT's volumes"}, "values": {"mean_charges_e": {"Cs": 0.85, "Na": 0.84, "In": 1.08, "At": -0.6}, "mean_basin_volumes_Å3": {"Cs": 44.7, "Na": 9.8, "In": 18.8, "At": 57.7}}, "ground_state": {"method": "r²SCAN+rVV10", "program": "our DFT code", "energy_above_hull_meV_per_atom": 49, "magnetic_order": "none"}, "notes_on_the_results": {"notes": ["The remaining notes are on the crystal's structure and ground state.", "In r²SCAN+rVV10, a gap as narrow as this crystal's is often half the real one, or less.", "Spin–orbit coupling takes the ground state's density of states at the Fermi level from 0.00 to 0.03 per eV per atom."]}, "run_times": {"this_property": ["Our DFT code, r²SCAN+rVV10 single point with Bader charges (10 atoms, 5×5×5 k-mesh): 35 s on 4 vCPUs (Intel Xeon)."]}}